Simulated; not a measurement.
{"material": "P6₃/mmc CuS(0001) on Fm-3m Rb₂Se(111)", "family": "metals on semiconductors and insulators", "design": {"substrate": "Rb2Se", "film": "CuS", "fit": 1}, "method": "One abrupt interface between two stoichiometric slabs in vacuum, at 0 K, with the film strained to the substrate. Indices are on the axes of each space group's standard setting. Each crystal was relaxed beforehand in r²SCAN+rVV10 in VASP. The learned potential PET-MAD ranked its faces and endings, and with D3 chose the arrangement, and but for magnetic metals and some other magnets set the film's thinning and inner displacements and each slab's far face, which DFT holds as they are. r²SCAN+rVV10 in our DFT code (PAW, 480 eV, dipole correction) relaxed up to 6 Å on each side of the interface, and the same atoms of each slab alone, for up to three pairs of endings. The values are those of the pair whose joined cell has the lowest energy in that DFT, once their unlike far faces are allowed for. The joined cells have the same atoms, and what one far face costs more than another is taken from single points of the same method, on slabs as wide as one repeat of the ending, which have those far faces, as the potential relaxed them, under the same top. Band edges are those of the unstrained bulk crystals in HSE06, plus any spin–orbit shift, lined up by the atoms' potentials in each slab's middle, and followed to the interface along any field there. The spin–orbit shifts of Rb₂Se are from r²SCAN in VASP.", "check_against_measurements": {"summary": "The barriers were compared with published measurements on 249 pairs, whatever face was measured and with a pair's two barriers related by its measured gap, and were 0.45 eV off for electrons and 0.53 for holes (root mean square), with the largest misses on wide gaps. Their differences between two substrates under one metal beat predicting none, though for electrons only narrowly without the gaps of over 5 eV, but those between two metals on one substrate didn't: they were 0.44 eV off against 0.38, though 70% of those measured at 0.2 eV or more had the right sign. The works were compared with those of 62 pairs, mostly from liquid drops on ceramics or glass and then raised by 28% (the median by which the solid metals' calculated surface energies exceed their liquids' measured surface tensions), and were 0.76 J/m² too high on average, most of all on nitrides, SiC and diamond, and their differences were worse than predicting none (1.04 against 0.54 J/m²). The dipole is unchecked. Where two metals' barriers were calculated to differ by 0.65 eV or more, the measured difference was typically a third of that, so a ranking of metals is the calculation's, and may not hold in real contacts. The 25 electron barriers that were calculated at 0.6 eV or less, with 1.5 eV or more for holes, were 0.5 eV too low on average. About a fifth of the library was added after this comparison: most of its magnets, ordered alloys and semimetals, every crystal of over 24 atoms, and those with Pr, Nd or a noble gas. Eleven electron barriers with those metals, seven of them Cr's, were then 0.77 eV off, or 0.43 without Cr on BN, which was 2.2 eV too low. Three more were stopped unfinished.", "properties": {"electron barrier": {"bar": "missed, with an error in a change of substrate of 0.63 eV, against a bar of 0.40 and 1.31 for predicting no change", "least_change_taken_as_resolved": "0.65 eV"}, "hole barrier": {"bar": "missed, with an error in a change of substrate of 0.80 eV, against a bar of 0.40 and 1.71 for predicting no change", "least_change_taken_as_resolved": "0.8 eV"}}, "failed": {"a barrier's change between two metals on one substrate": "an error of 0.44 eV, against a bar of 0.40 and 0.38 for predicting no change", "work of separation": "an error in a change of 1.04 J/m², against a bar of 0.45 and 0.54 for predicting no change"}}, "known_limit": "Against measurements of liquid metals on crystals with a gap, this method's works of separation did worse than predicting no change. They are those of ideal, clean faces, and can be many times the measured ones, above all on diamond, SiC and nitrides. Our DFT code often warns that a k-mesh, which is shifted off Γ, lacks the crystal's symmetry. For 107 bulk crystals with that warning, the HSE06 gaps were within 0.1 eV of VASP's. Its effect on the slabs is untested.", "warnings": ["Nothing tests how far the two crystals would react in time, or whether this interface could be grown. Other faces, endings or oxygen contents can give very different values."], "caution": "Some of these results are doubtful; see the notes after them.", "substrate": {"formula": "Rb2Se", "space_group": "Fm-3m", "lattice_lengths_A": [7.993, 7.993, 7.993], "face": "(111)", "cells_in_the_ending": 1, "outer_planes_before_relaxing": "Rb, Se at 1.2 Å, Rb at 2.3 Å", "on_the_relaxed_bare_face": "each element's outermost atom lies at a depth of 0.0 Å for Rb and 1.2 Å for Se", "hse06_gap_eV": 2.63, "r2scan_rvv10_gap_without_spin_orbit_coupling_eV": 2.12, "spin_orbit_coupling_included": true, "bare_ionisation_energy_eV": 3.4, "bare_electron_affinity_eV": 0.77}, "film": {"formula": "CuS", "space_group": "P6_3/mmc", "lattice_lengths_A": [3.755, 3.755, 16.253], "face": "(0001)", "cells_in_the_ending": 1, "outer_planes_before_relaxing": "CuS, Cu at 2.3 Å", "on_the_relaxed_bare_face": "each element's outermost atom lies at a depth of 0.0 Å for S and 0.0 Å for Cu", "note": "The lattice lengths are the unstrained crystal's, and the bare levels the strained film's.", "bare_work_function_eV": 5.65}, "fit": "9 cells of CuS(0001) on 4 of Rb₂Se(111), with [1-210] along [10-1], in 110.6 Å² and 156 atoms; the film is strained by +0.3% and +0.3% in the plane and −0.1% along its normal", "values": {"electron_barrier_eV": 2.29, "hole_barrier_eV": 0.34, "work_of_separation_J_per_m2": 0.4, "shortest_distance_across_A": 3.26, "interface_dipole_eV": 2.59}, "standard_errors": {}, "definitions": {"electron_barrier_eV": "The substrate's conduction edge less the Fermi level.", "hole_barrier_eV": "The Fermi level less the substrate's valence edge.", "work_of_separation_J_per_m2": "The energy to part the interface into two relaxed slabs, with the film still strained.", "shortest_distance_across_A": "The shortest distance between an atom of the substrate and one of the film.", "interface_dipole_eV": "How far joining raises the film's levels against the substrate's, from where a common vacuum level puts them."}, "search": ["the learned potential PET-MAD, with D3's dispersion, relaxed 32 placings of 2 pairs of endings, and has a work of separation of 0.56 J/m² for this one", "Rb₂Se ends, before relaxing and in one cell of its face, in Rb, Se at 1.2 Å, Rb at 2.3 Å", "CuS ends, before relaxing and in one cell of its face, in CuS, Cu at 2.3 Å"], "other_endings": ["in the same DFT with CuS ending in Cu, S at 0.7 Å, S at 2.8 Å, which ranks 0.54 J/m² behind: electron barrier 0.55 eV, hole barrier 2.08 eV, dipole +2.45 eV and work of separation 0.42 J/m², with a bare work function of 3.77 eV for CuS and Cu–Se nearest across (its joined cell's furthest atom, of Cu, moved 0.69 Å)"], "bonding": "shortest distance across 3.26 Å (S–Rb, the film's atom first); contacts within 1.17 times their covalent radii and 0.7 Å of both atoms' shortest: S–Rb 6.3 per nm² at 3.26–3.79 Å, Cu–Rb 5.4 per nm² at 3.40–3.91 Å", "structure": {"cell_A": [[11.303, 0.0, 0.0], [-5.652, 9.789, 0.0], [0.0, 0.0, 46.08]], "symbols": "Rb Se Rb Rb Se Rb Rb Se Rb Rb Se Rb Rb Se Rb Rb Se Rb Rb Se Rb Rb Se Rb Rb Se Rb Rb Se Rb Rb Se Rb Rb Se Rb Rb Se Rb Rb Se Rb Rb Se Rb Rb Se Rb Cu S S Cu Cu S Cu S S Cu Cu S Cu S S Cu Cu S Cu S S Cu Cu S Cu S S Cu Cu S Cu S S Cu Cu S Cu S S Cu Cu S Cu S S Cu Cu S Cu S S Cu Cu S Cu S S Cu Cu S Cu S S Cu Cu S Cu S S Cu Cu S Cu S S Cu Cu S Cu S S Cu Cu S Cu S S Cu Cu S Cu S S Cu Cu S Cu S S Cu Cu S Cu S S Cu Cu S", "substrate_atoms": 48, "positions_from_the_learned_potential_A": [[-0.0, 3.27, 6.57], [-0.0, 0.01, 7.74], [2.83, 1.64, 8.95], [0.0, 0.0, 11.24], [2.83, 1.63, 12.4], [0.0, 3.26, 13.55], [2.83, 1.63, 15.86], [0.0, 3.26, 17.01], [0.0, 0.0, 18.17], [0.02, 3.28, 20.56], [11.3, 0.01, 21.5], [2.82, 1.62, 23.05], [-2.83, 8.16, 6.57], [-2.83, 4.9, 7.74], [0.0, 6.53, 8.95], [-2.83, 4.89, 11.24], [0.0, 6.53, 12.4], [-2.83, 8.16, 13.55], [0.0, 6.53, 15.86], [-2.83, 8.16, 17.01], [-2.83, 4.89, 18.17], [-2.81, 8.18, 20.56], [-2.82, 4.91, 21.5], [-0.07, 6.5, 23.1], [5.65, 3.27, 6.57], [5.65, 0.01, 7.74], [8.48, 1.64, 8.95], [5.65, 0.0, 11.24], [8.48, 1.63, 12.4], [5.65, 3.26, 13.55], [8.48, 1.63, 15.86], [5.65, 3.26, 17.01], [5.65, 0.0, 18.17], [5.64, 3.26, 20.56], [5.65, 0.01, 21.55], [8.46, 1.74, 22.94], [2.82, 8.16, 6.57], [2.82, 4.9, 7.74], [5.65, 6.53, 8.95], [2.83, 4.89, 11.24], [5.65, 6.53, 12.4], [2.83, 8.16, 13.55], [5.65, 6.53, 15.86], [2.83, 8.16, 17.01], [2.83, 4.89, 18.17], [2.81, 8.15, 20.61], [2.82, 4.9, 21.57], [5.73, 6.47, 22.96], [5.21, 7.4, 39.51], [3.33, 6.31, 39.32], [3.31, 6.32, 37.13], [5.2, 5.23, 36.45], [5.21, 7.42, 34.15], [5.21, 5.25, 34.15], [5.21, 5.25, 31.82], [3.33, 6.34, 31.13], [3.32, 6.33, 29.03], [5.22, 7.41, 28.33], [5.2, 5.25, 26.22], [5.2, 7.43, 26.06], [1.44, 0.87, 39.51], [5.21, 9.57, 39.32], [5.2, 9.58, 37.13], [-4.22, 8.49, 36.45], [1.44, 0.9, 34.15], [-4.21, 8.51, 34.15], [-4.21, 8.51, 31.82], [5.21, 9.6, 31.13], [5.21, 9.59, 29.04], [1.45, 0.89, 28.33], [-4.21, 8.52, 26.09], [1.45, 0.91, 26.05], [3.32, 4.13, 39.51], [1.44, 3.05, 39.32], [1.43, 3.05, 37.13], [3.31, 1.97, 36.45], [3.33, 4.16, 34.15], [3.33, 1.99, 34.15], [3.33, 1.99, 31.82], [1.44, 3.07, 31.13], [1.44, 3.07, 29.03], [3.33, 4.15, 28.27], [3.34, 2.0, 26.35], [3.33, 4.16, 25.97], [-2.33, 7.4, 39.51], [7.09, 6.31, 39.32], [7.08, 6.32, 37.13], [-2.34, 5.23, 36.45], [-2.33, 7.42, 34.15], [-2.33, 5.25, 34.15], [-2.33, 5.25, 31.82], [7.09, 6.34, 31.13], [7.1, 6.33, 29.03], [-2.32, 7.41, 28.26], [-2.34, 5.25, 26.05], [-2.33, 7.43, 25.96], [5.21, 0.87, 39.51], [-2.33, 9.57, 39.32], [-2.34, 9.58, 37.13], [-0.45, 8.49, 36.45], [5.21, 0.9, 34.15], [-0.44, 8.51, 34.15], [-0.44, 8.51, 31.82], [-2.33, 9.6, 31.13], [-2.32, 9.59, 29.03], [5.2, 0.89, 28.27], [-0.45, 8.53, 26.14], [5.2, 0.91, 25.97], [7.09, 4.13, 39.51], [5.21, 3.05, 39.32], [5.2, 3.05, 37.13], [7.08, 1.97, 36.45], [7.09, 4.16, 34.15], [7.09, 1.99, 34.15], [7.09, 1.99, 31.82], [5.21, 3.07, 31.13], [5.21, 3.07, 29.03], [7.09, 4.16, 28.27], [7.09, 1.99, 26.19], [7.08, 4.16, 25.97], [1.44, 7.4, 39.51], [-0.44, 6.31, 39.32], [-0.45, 6.32, 37.13], [1.43, 5.23, 36.45], [1.44, 7.42, 34.15], [1.44, 5.25, 34.15], [1.44, 5.25, 31.82], [-0.44, 6.34, 31.13], [-0.44, 6.33, 29.03], [1.44, 7.42, 28.3], [1.45, 5.24, 26.16], [1.43, 7.42, 26.01], [8.98, 0.87, 39.51], [1.44, 9.57, 39.32], [1.43, 9.58, 37.13], [3.31, 8.49, 36.45], [8.98, 0.9, 34.15], [3.33, 8.51, 34.15], [3.33, 8.51, 31.82], [1.44, 9.6, 31.13], [1.44, 9.59, 29.04], [8.98, 0.89, 28.34], [3.31, 8.51, 26.04], [8.98, 0.89, 26.06], [-0.44, 4.13, 39.51], [8.98, 3.05, 39.32], [8.97, 3.05, 37.13], [-0.45, 1.97, 36.45], [-0.44, 4.16, 34.15], [-0.44, 1.99, 34.15], [-0.44, 1.99, 31.82], [8.98, 3.07, 31.13], [8.98, 3.07, 29.03], [-0.44, 4.16, 28.26], [-0.44, 1.99, 26.08], [-0.45, 4.16, 25.96]], "relaxed_positions_A": [[-0.0, 3.27, 6.57], [-0.0, 0.01, 7.74], [2.83, 1.64, 8.95], [0.0, 0.0, 11.24], [2.83, 1.63, 12.4], [0.0, 3.26, 13.55], [2.83, 1.63, 15.86], [0.0, 3.26, 17.01], [0.0, 0.0, 18.17], [0.02, 3.27, 20.54], [11.31, 0.01, 21.56], [2.87, 1.65, 23.06], [-2.83, 8.16, 6.57], [-2.83, 4.9, 7.74], [0.0, 6.53, 8.95], [-2.83, 4.89, 11.24], [0.0, 6.53, 12.4], [-2.83, 8.16, 13.55], [0.0, 6.53, 15.86], [-2.83, 8.16, 17.01], [-2.83, 4.89, 18.17], [-2.81, 8.18, 20.53], [-2.82, 4.91, 21.52], [-0.09, 6.49, 23.11], [5.65, 3.27, 6.57], [5.65, 0.01, 7.74], [8.48, 1.64, 8.95], [5.65, 0.0, 11.24], [8.48, 1.63, 12.4], [5.65, 3.26, 13.55], [8.48, 1.63, 15.86], [5.65, 3.26, 17.01], [5.65, 0.0, 18.17], [5.64, 3.26, 20.51], [5.65, 0.01, 21.56], [8.45, 1.73, 22.94], [2.82, 8.16, 6.57], [2.82, 4.9, 7.74], [5.65, 6.53, 8.95], [2.83, 4.89, 11.24], [5.65, 6.53, 12.4], [2.83, 8.16, 13.55], [5.65, 6.53, 15.86], [2.83, 8.16, 17.01], [2.83, 4.89, 18.17], [2.82, 8.15, 20.58], [2.83, 4.89, 21.56], [5.72, 6.46, 22.97], [5.21, 7.39, 39.51], [3.33, 6.3, 39.32], [3.32, 6.31, 37.14], [5.2, 5.22, 36.45], [5.21, 7.42, 34.15], [5.21, 5.24, 34.15], [5.21, 5.24, 31.82], [3.33, 6.33, 31.13], [3.33, 6.33, 29.04], [5.21, 7.42, 28.31], [5.19, 5.24, 26.25], [5.2, 7.42, 26.04], [1.44, 0.86, 39.51], [5.21, 9.56, 39.32], [5.2, 9.57, 37.14], [-4.22, 8.48, 36.45], [1.45, 0.89, 34.15], [-4.21, 8.5, 34.15], [-4.21, 8.5, 31.82], [5.21, 9.59, 31.13], [5.22, 9.59, 29.04], [1.45, 0.9, 28.29], [-4.21, 8.52, 26.09], [1.44, 0.91, 26.01], [3.33, 4.13, 39.51], [1.45, 3.04, 39.32], [1.43, 3.05, 37.14], [3.32, 1.96, 36.45], [3.33, 4.15, 34.15], [3.33, 1.98, 34.15], [3.33, 1.98, 31.82], [1.45, 3.07, 31.13], [1.44, 3.07, 29.04], [3.32, 4.16, 28.26], [3.32, 2.0, 26.41], [3.32, 4.15, 25.96], [-2.32, 7.39, 39.51], [7.1, 6.3, 39.32], [7.08, 6.31, 37.14], [-2.33, 5.22, 36.45], [-2.32, 7.42, 34.15], [-2.32, 5.24, 34.15], [-2.32, 5.24, 31.82], [7.1, 6.33, 31.13], [7.11, 6.33, 29.04], [-2.33, 7.42, 28.25], [-2.34, 5.25, 26.05], [-2.33, 7.42, 25.94], [5.21, 0.86, 39.51], [-2.32, 9.56, 39.32], [-2.33, 9.57, 37.14], [-0.45, 8.48, 36.45], [5.21, 0.89, 34.15], [-0.44, 8.5, 34.15], [-0.44, 8.5, 31.82], [-2.32, 9.59, 31.13], [-2.32, 9.59, 29.04], [5.2, 0.9, 28.26], [-0.46, 8.53, 26.15], [5.19, 0.91, 25.96], [7.1, 4.13, 39.51], [5.21, 3.04, 39.32], [5.2, 3.05, 37.14], [7.08, 1.96, 36.45], [7.1, 4.15, 34.15], [7.1, 1.98, 34.15], [7.1, 1.98, 31.82], [5.21, 3.07, 31.13], [5.22, 3.07, 29.04], [7.09, 4.16, 28.25], [7.06, 2.0, 26.23], [7.08, 4.16, 25.95], [1.44, 7.39, 39.51], [-0.44, 6.3, 39.32], [-0.45, 6.31, 37.14], [1.43, 5.22, 36.45], [1.45, 7.42, 34.15], [1.45, 5.24, 34.15], [1.45, 5.24, 31.82], [-0.44, 6.33, 31.13], [-0.44, 6.33, 29.03], [1.44, 7.42, 28.28], [1.45, 5.24, 26.17], [1.43, 7.42, 26.0], [8.98, 0.86, 39.51], [1.45, 9.56, 39.32], [1.43, 9.57, 37.14], [3.32, 8.48, 36.45], [8.98, 0.89, 34.15], [3.33, 8.5, 34.15], [3.33, 8.5, 31.82], [1.45, 9.59, 31.13], [1.44, 9.59, 29.04], [8.97, 0.9, 28.32], [3.31, 8.52, 26.07], [8.97, 0.9, 26.05], [-0.44, 4.13, 39.51], [8.98, 3.04, 39.32], [8.97, 3.05, 37.14], [-0.45, 1.96, 36.45], [-0.44, 4.15, 34.15], [-0.44, 1.98, 34.15], [-0.44, 1.98, 31.82], [8.98, 3.07, 31.13], [8.98, 3.07, 29.04], [-0.44, 4.16, 28.25], [-0.45, 2.0, 26.09], [-0.45, 4.17, 25.95]], "largest_force_eV_per_A": 0.038}, "notes_on_the_results": {"warnings": ["The comparison with measurements ranked the pairs of endings by their works of separation less the learned potential's costs of cutting their faces, and wasn't repeated with this ranking."]}, "run_times": ["structure search with the learned potential PET-MAD and D3 (156 atoms): 480 s on 16 vCPUs (AMD EPYC).", "r²SCAN+rVV10 potentials and edges of a bulk crystal in our DFT code (3 atoms): 5 s on 16 vCPUs (AMD EPYC).", "HSE06 band edges of a bulk crystal in our DFT code (3 atoms): 5 s on 16 vCPUs (AMD EPYC).", "r²SCAN+rVV10 relaxation of a slab in our DFT code, 5 runs (48 to 156 atoms): 36 to 554 s each on 16 vCPUs (AMD EPYC, Intel Xeon).", "r²SCAN+rVV10 single point of a slab in our DFT code, 2 runs (156 atoms): 310 to 526 s each on 60 vCPUs (AMD EPYC).", "r²SCAN+rVV10 single point of a slab in our DFT code, 3 runs (48 to 108 atoms): 64 to 437 s each on 16 vCPUs (AMD EPYC).", "r²SCAN+rVV10 single points of two or three slabs that differ in their far faces, for the ranking, in our DFT code (12 to 24 atoms): 75 s on 16 vCPUs (Intel Xeon).", "HSE06 band edges of Rb₂Se, at listed points and over the zone, in our DFT code (3 atoms): 12 s on 16 vCPUs (Intel Xeon)."]}